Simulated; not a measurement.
{"formula": "Zr5Mn4Al", "space_group": "Pmmm", "property": "orbital make-up of the electronic states", "method": {"name": "r²SCAN, with Löwdin's projections of the states", "program": "our DFT code", "known_error": "In our tests on 61 crystals, our DFT code and VASP agreed within 0.05 eV on a centre and 1 point on a share nine times in ten, but another choice of orbitals often changes a share by 10 to 60% of itself, and typically moves a centre by 0.1 eV, or by 0.3 for an early metal's d and 0.7 for a metal's p."}, "notes": ["Our DFT code projects the states on free atoms' orbitals, made orthogonal by Löwdin's method, and our own script averages over energy, so counts and shares are approximate.", "A shell's centre is the mean energy of the middle 80% of its filled states, over all its element's atoms, and its marks are the means around their 10% and 90% points. Its count includes its share of the bonds, so a formally empty shell has one too.", "Energies are from the Fermi level, and states are counted down to −12 eV, or −17 for Zr 4d and Al 3p. A shell may have gaps between its marks, so its centre is a mean and needn't be a level. Weight in a distant band can pull a mark far out, and the centre too.", "Densities of states are of both spins, and are converged to about 5%, except beside narrow peaks and in dips. Those at the Fermi level are averaged over about 0.1 eV, so beside a steep edge they take in its tail.", "The rest of the states lies in shells that aren't named, such as most elements' outer s, or in no orbital, as between the atoms. Most metals' empty p shells aren't projected on, so their neighbours' counts and shares take in part of that weight.", "The remaining notes are on the crystal's structure and ground state.", "r²SCAN can give a metal moments that are too large, or that the real one lacks, and can choose the wrong order.", "r²SCAN's large moments on Mn made several metals' volumes over 5% too large in our tests."], "caution": "The crystal's structure or ground state is in some doubt; see the notes after the results.", "values": {"filled_shells": {"Zr 4d": {"electrons_per_atom": 3.3, "centre_eV": -1.53, "lower_mark_eV": -3.6, "upper_mark_eV": -0.3}, "Mn 3d": {"electrons_per_atom": 5.6, "centre_eV": -2.44, "lower_mark_eV": -3.4, "upper_mark_eV": -0.7}, "Al 3p": {"electrons_per_atom": 2.4, "centre_eV": -2.47, "lower_mark_eV": -5.1, "upper_mark_eV": -0.6}}, "states_at_the_fermi_level_per_eV_per_atom": 0.7, "mean_states_per_eV_per_atom_in_ranges_from_the_fermi_level": {"−1.5 to 0 eV": 1.16, "−0.3 to 0 eV": 0.92, "0 to 0.3 eV": 0.66, "0 to 1.5 eV": 0.78}, "shares_at_the_fermi_level_percent": {"Zr 4d": 62, "Mn 3d": 21, "Al 3p": 4, "the rest": 13}, "states_at_the_fermi_level_per_eV_per_atom_of_its_element": {"Zr 4d": 0.88, "Mn 3d": 0.37, "Al 3p": 0.27}}, "structure": {"cell": {"a": 3.072, "b": 4.06, "c": 15.172}, "sites": [["Zr", "1a", 0, 0, 0], ["Zr", "2q", 0, 0, 0.1989], ["Zr", "2q", 0, 0, 0.3991], ["Mn", "2t", 0.5, 0.5, 0.1003], ["Mn", "2t", 0.5, 0.5, 0.2959], ["Al", "1h", 0.5, 0.5, 0.5]], "relaxed_in": "r²SCAN", "starting_structure": "a guess, made by putting other elements into a known structure and scaling its cell"}, "ground_state": {"method": "r²SCAN", "program": "our DFT code", "energy_above_hull_meV_per_atom": 120, "magnetic_order": "antiferromagnetic"}, "notes_on_the_results": {"notes": ["Within 1.5 eV of the Fermi level the density of states, per eV and atom and averaged over about 0.1 eV, is highest (1.53) at the upper end of that range. Within 1.5 eV of the Fermi level it is lowest (0.62) at +0.70 eV.", "The remaining notes are on the crystal's structure and ground state.", "The crystal's relaxation began in space group P4/mmm with 10 atoms in the primitive cell, and didn't keep that symmetry.", "Another structure of this formula, one built by analogy in space group P4/m, lies 22 meV per atom below the crystal.", "Against the structure on which the magnetic orders were first compared, the lowest one's relaxation strains the crystal by up to 15.9%."]}, "run_times": {"this_property": ["Our DFT code, r²SCAN single point with density of states (20 atoms, 300 k-points, 1,701-point k-mesh for the density of states, spin-polarised): 4.2 min on 16 vCPUs (AMD EPYC)."]}}